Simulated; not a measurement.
{"formula": "CsRa2BiO5", "space_group": "Immm", "property": "band gap", "method": {"name": "HSE06, without phonons or spin–orbit coupling, but for the values that name the coupling", "program": "dft", "known_error": "In our tests on 150 semiconductors to which it gave 1 to 4 eV, HSE06 missed the measured gap by 0.3 eV on average, and was up to about 1 eV too narrow in ionic ones."}, "notes": ["HSE06's band edges were sought on its k-mesh, at points where the ground state's bands lie at or near their edges, and where its own levels pointed to a narrower gap. So a place that symmetry doesn't fix is usually taken from those bands, and is only rough.", "The change that spin–orbit coupling makes to the gap is from HSE06 made self-consistent with it.", "Coordinates of k are in the reciprocal axes of the conventional cell.", "The remaining notes are on the crystal's structure and ground state.", "Nearly all the compounds of Ra from which the hull is built are copies of like elements' compounds, so a missing competing phase is likelier than usual."], "structure": {"cell": {"a": 4.375, "b": 6.81, "c": 12.376}, "sites": [["Cs", "2a", 0, 0, 0], ["Ra", "4j", 0.5, 0, 0.2747], ["Bi", "2c", 0.5, 0.5, 0], ["O", "2d", 0.5, 0, 0.5], ["O", "8l", 0, 0.2097, 0.3735]], "relaxed_in": "r²SCAN", "starting_structure": "a guess, made by putting other elements into a known structure and scaling its cell"}, "values": {"band_gap_eV": 2.57, "gap_type": "indirect", "valence_top_at": "near k = (0, 0.53, 0)", "conduction_bottom_at": "Γ", "least_direct_gap_eV": 2.68, "least_direct_gap_at": "Γ", "band_gap_with_spin_orbit_eV": 2.56, "least_direct_gap_with_spin_orbit_eV": 2.66}, "ground_state": {"method": "r²SCAN", "program": "dft", "energy_above_hull_meV_per_atom": 0, "band_gap_eV": 1.72, "band_gap_with_spin_orbit_eV": 1.73, "magnetic_order": "none"}, "run_times": {"this_property": ["HSE06 single point with band energies, 2 runs (9 atoms): 13 s (48 k-points, bands at 3 k-points) and 15 s (32 k-points, bands at 1 k-point) on 16 vCPUs.", "HSE06+SOC single point with band energies (9 atoms, 32 k-points, bands at 1 k-point): 4.1 min on 32 vCPUs (Intel Xeon).", "Together these used 2.3 vCPU-hours."]}}